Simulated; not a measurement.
{"title": "Nb dissolved in Ta₅N₆", "series": ["Guests in Ta₅N₆, between the sites", "Guests in Ta₅N₆, on the Ta site", "Nb in conducting nitrides, between the sites", "Nb in conducting nitrides, on a metal's site"], "method": "Plane-wave PAW DFT in our DFT code, in a neutral periodic cell of the ideal crystal, of fixed size, at 0 K, with no zero-point energy or spin–orbit coupling. The learned potentials PET-MAD-S 1.6 and PET-OMat-S 1.0 proposed starting structures, and give none of the values. r²SCAN relaxed them with quicker settings: a 2×2×1 k-mesh, a smearing of 0.2 eV, coarser grids, larger cores for a host's late metals, and plane waves that fade out around 390 eV. r²SCAN's energies are single points at those structures, on a 7×7×3 mesh (interpolated from a coarser one) with that cutoff at 510 eV and a search for lower electronic and magnetic states, and are extrapolated from a smearing of 0.1 eV to none. PBEsol, RPBE and optB86b-vdW gave single points on the coarse mesh, with spin only where r²SCAN has moments and with those structures stretched to each one's own lattice, and take r²SCAN's correction for the mesh. Tantalum has 13 valence electrons.", "definitions": "A solution energy is that of putting one guest atom in the crystal, and is positive where that costs energy. The guest comes from body-centred cubic Nb. A removed host atom joins its own pure element (body-centred cubic Ta; N₂ gas), so energies for different sites aren't for one equilibrium. A relaxation volume is by how much the defect would swell the crystal at a fixed shape (which the bulk modulus also assumes), from the cell's pressure. The strain energy is roughly what that swelling would take off the solution energy, and hasn't been taken off.", "known_errors": "These solution energies haven't been checked against measurements. In tests, a final mesh 1.6 times as dense moved 9 solution energies by 0.03 eV on average (0.9% of their size, and 0.06 eV at most). Cells of twice the size moved 15 solution energies by 0.05 eV on average (1.4% of their size, and 0.19 eV at most). VASP in our DFT code's place moved 9 solution energies by 0.01 eV on average (0.3% of their size, and 0.03 eV at most).", "host": {"name": "Ta₅N₆", "structure": "Nb₅N₆ type, with ordered metal vacancies", "space_group": "P6_3/mcm (193)", "r²SCAN lattice constants, Å": [5.186, 5.186, 10.42], "r²SCAN bulk modulus, GPa": 306, "supercell": "176 sites, at least 10.37 Å from their images", "formation energy, eV per atom": {"r²SCAN": -1.3, "PBEsol": -1.31, "RPBE": -0.93, "optB86b-vdW": -1.3}, "r²SCAN mean Bader charges, e": {"Ta": 2.05, "N": -1.71}}, "sites": {"on the Ta site": {"solution energy, eV": {"against pure Ta": {"r²SCAN": -0.09, "PBEsol": -0.06, "RPBE": -0.09, "optB86b-vdW": -0.07}}, "agreement": "r²SCAN, PBEsol, RPBE and optB86b-vdW put it from -0.09 to -0.06 eV, a spread of 33% of r²SCAN's value.", "in r²SCAN": {"guest's nearest atoms' distances, Å": {"N": [2.2, 2.2, 2.2, 2.2, 2.2, 2.21]}, "guest's Bader charge, e": 1.66, "guest's Bader volume, Å³": 11.4, "guest's moment, μB": 0.0, "relaxation volume, Å³": 0.3, "those distances in the perfect crystal, Å": {"N": [2.18, 2.18, 2.18, 2.18, 2.19, 2.19]}, "guest's distance from the site, Å": 0.01, "largest move of a host atom, Å": 0.02, "strain energy of the fixed cell, eV": 0.0, "atoms around the guest (x y z from it, Å)": "N 0.81 -1.55 -1.34; N 0.81 -1.55 1.34; N 0.80 1.55 1.34; N 0.80 1.55 -1.34; N -1.75 0.00 -1.34; N -1.75 0.00 1.35; Ta 2.52 1.46 0.00; Ta 2.52 -1.46 0.00; Ta -2.66 1.45 0.00; Ta -2.66 -1.45 0.00; Ta -0.06 -3.04 0.00; Ta -0.06 3.04 0.00; Ta -0.90 -1.49 -2.60; Ta -0.90 -1.49 2.60; Ta -0.91 1.50 -2.60; Ta -0.91 1.49 2.60", "each Wyckoff site's energy over the lowest, with the quicker settings, eV": [["4d", 0.1], ["6g", 0.0]]}}, "added, as an interstitial": {"solution energy, eV": {"r²SCAN": 1.43, "PBEsol": 1.13, "RPBE": 1.67, "optB86b-vdW": 1.16}, "agreement": "r²SCAN, PBEsol, RPBE and optB86b-vdW put it from 1.13 to 1.67 eV, a spread of 38% of r²SCAN's value.", "in r²SCAN": {"form": "The guest lies off the sites, 2.04 Å from the nearest.", "guest's nearest atoms' distances, Å": {"N": [2.17, 2.17, 2.21, 2.23, 2.28, 2.3], "Ta": [2.73]}, "guest's Bader charge, e": 1.54, "guest's Bader volume, Å³": 11.3, "guest's moment, μB": 0.0, "relaxation volume, Å³": 8.6, "atoms around the guest (x y z from it, Å)": "N 1.62 -0.06 1.44; N 0.70 1.48 -1.44; N 0.69 -1.62 -1.33; N -1.07 1.47 1.30; N -1.05 -1.59 1.26; N -1.93 -0.06 -1.25; Ta 2.33 1.42 0.00; Ta 2.41 -1.50 -0.01; Ta -0.11 2.90 0.02; Ta 1.50 -0.07 -2.71; Ta 0.68 1.41 2.72; Ta -0.17 -3.15 0.04; Ta 0.68 -1.53 2.70; Ta -1.04 1.40 -2.69; Ta -1.04 -1.53 -2.66; Ta -1.86 -0.06 2.66; Ta -2.92 1.52 -0.02; Ta -2.93 -1.64 -0.01; N 3.21 -0.07 -1.34", "strain energy of the fixed cell, eV": 0.04}}}, "notes_on_the_results": {"doubts": ["In r²SCAN this ideal crystal would gain by forming vacancies at any chemical potentials, so a real one probably differs from it, and nothing is given for an equilibrium."]}, "run_times": ["r²SCAN relaxation of the perfect supercell, in our DFT code (176 atoms): 78 s on 16 vCPUs (AMD EPYC).", "r²SCAN single points at the full cutoff, on the fine mesh with a search for lower electronic states, and on the coarse mesh, in our DFT code (176 atoms): 936 s on 32 vCPUs (Intel Xeon).", "single points in PBEsol, RPBE, optB86b-vdW, in our DFT code (176 atoms): 136 s on 8 vCPUs (AMD EPYC).", "relaxations of a reference crystal or molecule in each functional, in our DFT code, 8 runs (1 to 22 atoms): 5 to 45 s each on 8 vCPUs (AMD EPYC).", "a search for single sites' forms with the learned potential PET-MAD-S 1.6, which only proposes structures (176 atoms): 165 s on 4 vCPUs (Intel Xeon).", "r²SCAN relaxations of one site, in our DFT code (176 atoms): 805 s on 8 vCPUs (AMD EPYC 9755).", "r²SCAN single points at the full cutoff, on the fine mesh with a search for lower electronic states, and on the coarse mesh, in our DFT code, 5 runs (176 to 177 atoms): 36 to 52 s each on one H100.", "single points in PBEsol, RPBE, optB86b-vdW, in our DFT code, 2 runs (176 to 177 atoms): 14 to 72 s each on one H100.", "a search for forms and paths with the learned potential PET-MAD-S 1.6, which only proposes structures (177 atoms): 4,625 s on 8 vCPUs (AMD EPYC).", "a stretch of the search for the lowest path, which is many r²SCAN relaxations and elastic bands, in our DFT code, 2 runs (177 atoms): 1,116 to 1,153 s each on one H100.", "a search for forms and paths with the learned potential PET-OMat-S 1.0, which only proposes structures (177 atoms): 4,113 s on 8 vCPUs (Intel Xeon)."]}